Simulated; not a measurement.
{"formula": "NiGeS3", "space_group": "C2/m", "property": "Seebeck coefficient against doping and temperature", "of": {"carriers": "holes"}, "method": {"name": "Boltzmann equation at a constant relaxation time, on r²SCAN's bands with spin–orbit coupling and without rVV10", "program": "The DFT code and BoltzTraP2 26.3.1", "known_error": "In our tests on 18 doped crystals with gaps under 1 eV in r²SCAN, it missed 76 measured coefficients by 24 μV/K in the median, and nine in ten by under 100."}, "notes": ["BoltzTraP2 interpolated the bands from 283 k-points that symmetry leaves distinct, and misses further points near the edges by about 1 meV.", "Each mass is that of one parabolic band with as many holes and the same conductivity or Seebeck coefficient. Those are of the holes alone, and count the undoped crystal's own among them.", "The values without an axis are for grains of all orientations side by side. In so low a symmetry the axes are the conductivity's principal ones, which are found anew at each doping and temperature.", "While one sign of carrier conducts, the coefficient depends on how the relaxation time changes with energy, and not on its length. The second set of values has scattering in proportion to the density of states, which in doped crystals missed measurements by more, nearly always falling short, and sometimes had the wrong sign.", "Doping only moves the Fermi level in the static crystal's bands, which is crude at 10²¹ per cm³. Phonon drag and polarons are left out, and whether the crystal can be so doped or so heated isn't calculated."], "caution": "Some of these results are doubtful; see the notes after them.", "values": {"net_doping_per_cm3": [1e+18, 1e+19, 1e+20, 1e+21], "seebeck_coefficient_microvolt_per_K": {"300 K": [650, 453, 263, 118], "600 K": [752, 558, 361, 173], "900 K": [-251, 502, 399, 205]}, "seebeck_coefficient_with_scattering_by_density_of_states_microvolt_per_K": {"300 K": [561, 364, 175, 31], "600 K": [662, 480, 284, 108], "900 K": [-478, 286, 345, 162]}, "seebeck_coefficient_by_axis_microvolt_per_K": {"best conducting": {"300 K": [660, 462, 275, 134], "600 K": [769, 571, 374, 185], "900 K": [-523, 594, 406, 208]}, "second": {"300 K": [654, 456, 265, 110], "600 K": [744, 555, 358, 170], "900 K": [43, 372, 404, 214]}, "third": {"300 K": [622, 424, 231, 62], "600 K": [698, 508, 311, 119], "900 K": [-4, 345, 354, 162]}}, "conductivity_over_relaxation_time_1e18_per_ohm_m_s": {"300 K": [0.012, 0.12, 1.1, 8.4], "600 K": [0.0071, 0.071, 0.7, 6.0], "900 K": [0.029, 0.055, 0.5, 4.5]}, "conductivity_over_relaxation_time_by_axis_1e18_per_ohm_m_s": {"best conducting": {"300 K": [0.019, 0.19, 1.8, 15], "600 K": [0.013, 0.13, 1.3, 11], "900 K": [0.043, 0.099, 0.96, 8.8]}, "second": {"300 K": [0.0085, 0.085, 0.82, 6.1], "600 K": [0.0051, 0.051, 0.5, 4.2], "900 K": [0.022, 0.044, 0.36, 3.2]}, "third": {"300 K": [0.0076, 0.075, 0.69, 3.7], "600 K": [0.0033, 0.033, 0.31, 2.2], "900 K": [0.02, 0.022, 0.18, 1.4]}}, "undoped_seebeck_coefficient_microvolt_per_K": {"600 K": -580, "900 K": -432}, "undoped_seebeck_coefficient_with_scattering_by_density_of_states_microvolt_per_K": {"600 K": -784, "900 K": -529}, "undoped_seebeck_coefficient_by_axis_microvolt_per_K": {"best conducting": {"600 K": -809, "900 K": -608}, "second": {"600 K": -760, "900 K": -554}, "third": {"600 K": 433, "900 K": 358}}, "undoped_conductivity_over_relaxation_time_1e18_per_ohm_m_s": {"600 K": 0.00081, "900 K": 0.034}, "undoped_conductivity_over_relaxation_time_by_axis_1e18_per_ohm_m_s": {"best conducting": {"600 K": 0.0012, "900 K": 0.057}, "second": {"600 K": 0.00077, "900 K": 0.029}, "third": {"600 K": 0.00042, "900 K": 0.017}}, "undoped_carriers_of_each_sign_per_cm3": {"600 K": 2.2e+16, "900 K": 1.3e+18}, "fermi_level_below_the_valence_band_top_eV": {"300 K": [-0.13, -0.07, -0.01, 0.08], "600 K": [-0.34, -0.22, -0.1, 0.04], "900 K": [-0.52, -0.39, -0.21, -0.02]}, "conductivity_mass_in_electron_masses": {"300 K": [2.4, 2.4, 2.5, 3.4], "600 K": [4.0, 4.0, 4.0, 4.7], "900 K": [5.6, 5.6, 5.6, 6.3]}, "seebeck_mass_in_electron_masses": {"300 K": [3.4, 3.4, 3.5, 4.4], "600 K": [3.8, 3.8, 3.8, 3.8], "900 K": [3.5, 3.5, 3.5, 3.3]}, "highest_power_factor_over_relaxation_time_1e10_W_per_m_K2_s": {"300 K": 12, "600 K": 18, "900 K": 19}, "doping_at_that_power_factor_per_cm3": {"300 K": 8e+20, "600 K": 9e+20, "900 K": 1e+21}, "seebeck_coefficient_at_that_power_factor_microvolt_per_K": {"300 K": 129, "600 K": 182, "900 K": 205}, "gap_of_these_bands_eV": 0.99}, "structure": {"cell": {"a": 14.129, "b": 3.339, "c": 8.877, "beta": 105.19}, "sites": [["Ni", "4i", 0.1152, 0, 0.4666], ["Ge", "4i", 0.4143, 0, 0.2013], ["S", "4i", 0.1293, 0, 0.9648], ["S", "4i", 0.3234, 0, 0.3742], ["S", "4i", 0.4225, 0, 0.6997]], "relaxed_in": "r²SCAN+rVV10", "starting_structure": "a guess, made by putting other elements into another crystal's structure, and relaxing or resizing it with learned potentials"}, "ground_state": {"method": "r²SCAN+rVV10", "program": "dft", "energy_above_hull_meV_per_atom": 32, "magnetic_order": "none"}, "notes_on_the_results": {"notes": ["The undoped crystal's own electrons and holes change the coefficient by 10 μV/K or more up to 10¹⁹ per cm³ at 900 K, and the second set's often at heavier doping and lower temperature too. Those values, of which some even have their sign reversed, hang on the gap, and on giving electrons and holes the same relaxation time. r²SCAN usually makes a gap too narrow.", "The bands have a gap of 0.99 eV, against a gap of 1.00 eV without spin–orbit coupling.", "Within 0.3 eV of their top, the valence bands have maxima at a point near k = (0.28, 0, 0.44) (2 valleys), at a point near k = (1, 0.39, −0.5) (2 valleys, 0.10 eV lower), at the zone-boundary point k = (0, 0, 0.5) (one valley, 0.18 eV lower) and at the zone-boundary point k = (1, 0, −0.5) (one valley, 0.26 eV lower). Here k is in the reciprocal axes of the conventional cell. Valleys with a barrier of under 15 meV between them count as one.", "The undoped values hang on the gap, and the coefficient above all on the assumption that electrons and holes have the same relaxation time. At 600 K they hold only for a perfect crystal, since a real one's defects can outnumber so few carriers. At 300 K the gap is too wide for the sums to give them.", "The highest power factor is sought among the dopings of 10¹⁷ to 10²¹ per cm³ that give the coefficient the carriers' own sign, and leave the Fermi level within 0.5 eV of the gap. At 900 K it is still rising at one of those limits.", "The remaining notes are on the crystal's structure and ground state.", "At its size, the gap in r²SCAN+rVV10 is typically 20 to 40% too narrow, by our tests, and can be under half the real one."]}, "run_times": {"this_property": ["r²SCAN single point, 2 runs (10 atoms): 9 s (60 k-points) and 20 s (240 k-points) on 4 vCPUs (AMD EPYC).", "r²SCAN single point with band energies (10 atoms, 60 k-points, bands at 104 k-points): 8 s on 16 vCPUs (AMD EPYC).", "r²SCAN single point with band energies, 2 runs (10 atoms, 60 k-points): 12 s (bands at 27 k-points) and 16 s (bands at 41 k-points) on 4 vCPUs (AMD EPYC).", "r²SCAN+SOC single point with band energies, 3 runs (10 atoms, 60 k-points): from 9 s (bands at 43 k-points) to 22 s (bands at 211 k-points) on 16 vCPUs (AMD EPYC), summing to 47 s.", "BoltzTraP2, band interpolation and Boltzmann transport (10 atoms, 11 bands, 283 irreducible k-points): 8 s on 4 vCPUs (AMD EPYC).", "BoltzTraP2, band interpolation and search for valleys (10 atoms, 11 bands, 283 irreducible k-points): 4 s on 4 vCPUs (AMD EPYC).", "Together these used 19 vCPU-minutes."]}}